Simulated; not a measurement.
{"series": "Ordered monolayers: R–COOH → RCOO* + ½ H₂; bare Ir(111); 2.24 molecules per nm²", "what_changes": "the tail", "about": "These values are gathered from the members' own records, and the series may have further members that aren't given here. A pair of members is compared in the methods that have both. The methods disagree on it if two put it in opposite orders, each by more than any stated margin, and it's otherwise too close to tell if one is within that margin. Signs are counted likewise. A percentage is null where the mean size is within the margin. Agreement between methods doesn't show that they're right.", "quantities": [{"quantity": "the energy of the equation, per molecule, in eV"}, {"quantity": "the change of work function, in eV", "methods_and_checks": ["Plane-wave PAW DFT in VASP 6.6.1, at 0 K with no vibrations. rev-vdW-DF2 relaxed the structures, and r²SCAN+rVV10, optB88-vdW and BEEF-vdW are single points on those. These calculations missed our marks against measured monolayers, as their changes of work function are off by 69 to 87%, mostly too negative, and their energies are unchecked. A second, harder search of 55 random layers found a packing over 0.1 eV lower for 3 of them, by up to 0.3 eV (16%). It moved their changes of work function, which depend strongly on the packing, by about 0.14 eV (12%) on average, and by up to 1.6 eV."], "members": [{"member": "R = 1H,1H,2H,2H-perfluorohexyl", "r²SCAN+rVV10": -1.08, "optB88-vdW": -1.06, "BEEF-vdW": -0.96}, {"member": "R = 1H,1H,2H,2H-perfluorodecyl", "r²SCAN+rVV10": -1.04, "optB88-vdW": -1.0, "BEEF-vdW": -0.91}], "agreement": {"margin": 0.3, "all methods": {"on_each_member's_sign": {"agree": 2, "disagree": 0}, "on_each_pair's_order": {"agree": 0, "disagree": 0, "too_close_to_tell": 1}}}}]}